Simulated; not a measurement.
{"formula": "Hf2Mn7", "space_group": "C2/m", "property": "a calculation that gave no result", "of": {"calculation": "magnetocrystalline anisotropy", "settings": {"functional": "r2SCAN", "self-consistent": false}}, "method": {"name": "magnetocrystalline anisotropy, for the crystal as relaxed in r²SCAN", "program": "dft"}, "notes": ["The remaining notes are on the crystal's structure and ground state.", "r²SCAN can give a metal moments that are too large, or that the real one lacks, and can choose the wrong order.", "r²SCAN's large moments on Mn made several metals' volumes over 5% too large in our tests."], "caution": "The crystal's structure or ground state is in some doubt; see the notes after the results.", "structure": {"cell": {"a": 5.08, "b": 8.474, "c": 6.505, "beta": 103.86}, "sites": [["Hf", "4i", 0.425, 0, 0.7485], ["Mn", "2a", 0, 0, 0], ["Mn", "4e", 0.25, 0.25, 0], ["Mn", "8j", 0.1155, 0.1631, 0.35]], "relaxed_in": "r²SCAN", "starting_structure": "a guess, made by putting other elements into another crystal's structure, and relaxing or resizing it with learned potentials"}, "ground_state": {"method": "r²SCAN", "program": "dft", "energy_above_hull_meV_per_atom": 58, "magnetic_order": "ferrimagnetic", "kind_of_order_is_decided_in_this_method": false}, "notes_on_the_results": {"notes": ["The anisotropy is not settled, since the spins' response to spin–orbit coupling comes out unstable. An unstable response may be the method's fault, or the calculated collinear order may be no minimum.", "The remaining notes are on the crystal's structure and ground state.", "Another structure of this formula, one built by analogy with a form of Hf₂Co₇, in space group Fmm2, lies 48 meV per atom below the crystal.", "The magnetic order is undecided, since the lowest states are too close to rank with confidence.", "In its magnetic order, a distortion shifts atoms by up to 0.06 Å, which is averaged out in the structure that is given."]}, "run_times": {"this_calculation": ["r²SCAN single point with force-theorem magnetic anisotropy, stopped by an error, 3 runs (9 atoms, 288 k-points, spin-polarised): 99 s to 5.3 min each on 16 vCPUs (Intel Xeon), summing to 9.1 min."]}}